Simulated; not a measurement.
{"formula": "CaB2S4", "space_group": "P2_1/c", "property": "effective masses", "method": {"name": "r²SCAN without spin–orbit coupling or phonons, as the bare bands' conductivity masses, averaged over each edge's carriers at 300 K", "program": "The DFT code and BoltzTraP2 26.3.1", "known_error": "In our tests against HSE06 with spin–orbit coupling, r²SCAN's mean masses were 8% off for the electrons of 12 semiconductors and 13% off for the holes of nine, which were mostly too light."}, "notes": ["A carrier's mass is the harmonic mean over directions.", "The distance to the next band is the least at one k-point, among the states within 0.1 eV of the edge.", "The remaining notes are on the crystal's structure and ground state.", "The gap in r²SCAN is typically 20 to 30% too narrow, by our tests."], "structure": {"cell": {"a": 6.273, "b": 13.935, "c": 6.106, "beta": 109.83}, "sites": [["Ca", "4e", 0.1911, 0.108, 0.2765], ["B", "4e", 0.2726, 0.7257, 0.8395], ["B", "4e", 0.4722, 0.5821, 0.5864], ["S", "4e", 0.0805, 0.7398, 0.0252], ["S", "4e", 0.255, 0.0037, 0.8681], ["S", "4e", 0.3844, 0.5961, 0.856], ["S", "4e", 0.4625, 0.1968, 0.04]], "relaxed_in": "r²SCAN", "starting_structure": "a guess, made by putting other elements into another crystal's structure, and relaxing or resizing it with learned potentials"}, "values": {"electron_mass_mₑ": 1.8, "electron_masses_by_direction_mₑ": {"at 9° from [101]": 1.6, "along b": 1.7, "at 7° from [10−1]": 2.0}, "electron_density_of_states_mass_mₑ": 1.7, "effective_density_of_conduction_states_at_300_K_per_cm3": 5.8e+19, "conduction_bottom_at": "Γ", "distance_to_the_next_conduction_band_eV": 0.01, "hole_mass_mₑ": 2.0, "hole_masses_by_direction_mₑ": {"at 6° from c": 0.81, "along b": 6.5, "at 6° from the normal to the bc plane": 6.9}, "hole_density_of_states_mass_mₑ": 4.7, "effective_density_of_valence_states_at_300_K_per_cm3": 2.5e+20, "valence_top_at": "Γ", "distance_to_the_next_valence_band_eV": 0.0}, "ground_state": {"method": "r²SCAN", "program": "dft", "energy_above_hull_meV_per_atom": 14, "magnetic_order": "none"}, "notes_on_the_results": {"notes": ["The remaining notes are on the crystal's structure and ground state.", "Another structure of this formula, one built by analogy with a form of CaGa₂S₄, in space group Cccm, lies 13 meV per atom below the crystal."]}, "run_times": {"this_property": ["r²SCAN single point with band energies, 6 runs (28 atoms, 20 k-points): from 15 s (bands at 39 k-points) to 52 s (bands at 320 k-points) on 16 vCPUs (AMD EPYC), summing to 2.8 min.", "BoltzTraP2, band interpolation and Boltzmann transport (28 atoms, 8 bands, 539 irreducible k-points): 11 s on 4 vCPUs (AMD EPYC).", "Together these used 46 vCPU-minutes."]}}